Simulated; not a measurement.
{"series": "Wet etching by HF₂⁻, with no further water molecules: Si–SiH₃, with OH or SiH₃ on the centre", "what_changes": "the number of SiH₃ groups on the centre", "about": "These values are gathered from the members' own records, and the series may have further members that aren't given here. A pair of members is compared in the methods that have both. The methods disagree on it if two put it in opposite orders, each by more than any stated margin, and it's otherwise too close to tell if one is within that margin. Signs are counted likewise. A percentage is null where the mean size is within the margin. Agreement between methods doesn't show that they're right.", "quantities": [{"quantity": "the free-energy barrier at 25 °C, in kJ/mol, as the largest rise from the separate reactants, their complex or an intermediate", "methods_and_checks": ["Each cluster is a free molecule, whose name gives the bond that breaks after a dash, or as atoms 1 and 2 of its SMILES, and one step's rate isn't a film's etch rate. The functionals' values are def2-TZVPD single points by PySCF 2.15.1, in SMD water unless another continuum is named, on B3LYP-D4's structures, which a learned potential proposed, and with B3LYP-D4's vibrations. Any CCSD(T) is Psi4 1.11's DLPNO, with MP2's correction to the basis limit and ωB97M-V's solvation. The separate reactants are the cluster alone, and the etchant with its waters, each at 1 mol/L but for water, which is pure. Every method's barrier is along the path whose top is the lowest found by ωB97M-V, though it may start from a minimum beside that path, and every method's highest free energy is on that same path, which needn't be the lowest by the other methods. These calculations missed their check against measurements. ωB97M-V's barriers are 13 kJ/mol (17%) off on average for molecules in water, and order 49 of 53 clearly different pairs rightly, but its differences are about as far off as the measured ones are large. Against films' etch rates it's 27 kJ/mol (30%) off for Si, Ge and their compounds, and 44 (54%) too low for metals' oxides. It orders only 24 of 35 clear pairs of films rightly, and wrongly makes nitride faster than silica in dilute HF, and Ge slower than Si in H₂O₂.", "The continuum alone hydrates a small ion too weakly, so with few waters the separate reactants lie too high, by tens of kJ/mol where there are none, and the levels above them are too low. The barrier can still be much higher, with so little water to carry a proton or hydrate the group that leaves."], "members": [{"member": "Si(OH)₃–SiH₃", "note": "Associative. Its record lists a doubt.", "ωB97M-V": 40.8, "PBE0-D3(BJ)": 50.7, "r²SCAN-D4": 51.6, "LC-ωPBE-D3(BJ)": 63.3, "CCSD(T)": 40.8, "ωB97M-V in C-PCM": 37.6}, {"member": "Si(SiH₃)(OH)₂–SiH₃", "note": "Associative.", "ωB97M-V": 33.4, "PBE0-D3(BJ)": 44.1, "r²SCAN-D4": 45.0, "LC-ωPBE-D3(BJ)": 56.5, "CCSD(T)": 34.7, "ωB97M-V in C-PCM": 30.5}, {"member": "Si(SiH₃)₂(OH)–SiH₃", "note": "Associative.", "ωB97M-V": 60.2, "PBE0-D3(BJ)": 70.7, "r²SCAN-D4": 64.4, "LC-ωPBE-D3(BJ)": 86.5, "CCSD(T)": 63.6, "ωB97M-V in C-PCM": 57.4}], "agreement": {"margin": 4.0, "all methods": {"on_each_member's_sign": {"agree": 3, "disagree": 0}, "on_each_pair's_order": {"agree": 3, "disagree": 0}}, "PBE0-D3(BJ) against ωB97M-V": {"on_each_member's_sign": {"agree": 3, "disagree": 0}, "on_each_pair's_order": {"agree": 3, "disagree": 0}, "mean_difference": 10.4, "mean_absolute_difference_as_percent_of_the_mean_size": 23.1, "mean_absolute_difference_in_changes_between_members_as_percent_of_their_mean_size": 3.0}, "r²SCAN-D4 against ωB97M-V": {"on_each_member's_sign": {"agree": 3, "disagree": 0}, "on_each_pair's_order": {"agree": 3, "disagree": 0}, "mean_difference": 8.87, "mean_absolute_difference_as_percent_of_the_mean_size": 19.8, "mean_absolute_difference_in_changes_between_members_as_percent_of_their_mean_size": 27.6}, "LC-ωPBE-D3(BJ) against ωB97M-V": {"on_each_member's_sign": {"agree": 3, "disagree": 0}, "on_each_pair's_order": {"agree": 3, "disagree": 0}, "mean_difference": 24.0, "mean_absolute_difference_as_percent_of_the_mean_size": 53.5, "mean_absolute_difference_in_changes_between_members_as_percent_of_their_mean_size": 14.2}, "CCSD(T) against ωB97M-V": {"on_each_member's_sign": {"agree": 3, "disagree": 0}, "on_each_pair's_order": {"agree": 3, "disagree": 0}, "mean_difference": 1.57, "mean_absolute_difference_as_percent_of_the_mean_size": 3.5, "mean_absolute_difference_in_changes_between_members_as_percent_of_their_mean_size": 12.7}, "ωB97M-V in C-PCM against ωB97M-V": {"on_each_member's_sign": {"agree": 3, "disagree": 0}, "on_each_pair's_order": {"agree": 3, "disagree": 0}, "mean_difference": -2.97, "mean_absolute_difference_as_percent_of_the_mean_size": 6.6, "mean_absolute_difference_in_changes_between_members_as_percent_of_their_mean_size": 1.5}}}, {"quantity": "the path's highest free energy above the separate reactants at 25 °C, in kJ/mol", "methods_and_checks": ["Each cluster is a free molecule, whose name gives the bond that breaks after a dash, or as atoms 1 and 2 of its SMILES, and one step's rate isn't a film's etch rate. The functionals' values are def2-TZVPD single points by PySCF 2.15.1, in SMD water unless another continuum is named, on B3LYP-D4's structures, which a learned potential proposed, and with B3LYP-D4's vibrations. Any CCSD(T) is Psi4 1.11's DLPNO, with MP2's correction to the basis limit and ωB97M-V's solvation. The separate reactants are the cluster alone, and the etchant with its waters, each at 1 mol/L but for water, which is pure. Every method's barrier is along the path whose top is the lowest found by ωB97M-V, though it may start from a minimum beside that path, and every method's highest free energy is on that same path, which needn't be the lowest by the other methods. These calculations missed their check against measurements. ωB97M-V's barriers are 13 kJ/mol (17%) off on average for molecules in water, and order 49 of 53 clearly different pairs rightly, but its differences are about as far off as the measured ones are large. Against films' etch rates it's 27 kJ/mol (30%) off for Si, Ge and their compounds, and 44 (54%) too low for metals' oxides. It orders only 24 of 35 clear pairs of films rightly, and wrongly makes nitride faster than silica in dilute HF, and Ge slower than Si in H₂O₂.", "The continuum alone hydrates a small ion too weakly, so with few waters the separate reactants lie too high, by tens of kJ/mol where there are none, and the levels above them are too low. The barrier can still be much higher, with so little water to carry a proton or hydrate the group that leaves."], "members": [{"member": "Si(OH)₃–SiH₃", "ωB97M-V": 34.7, "PBE0-D3(BJ)": 43.0, "r²SCAN-D4": 37.9, "LC-ωPBE-D3(BJ)": 62.5, "CCSD(T)": 34.8, "ωB97M-V in C-PCM": 31.5}, {"member": "Si(SiH₃)(OH)₂–SiH₃", "ωB97M-V": 29.3, "PBE0-D3(BJ)": 39.3, "r²SCAN-D4": 32.8, "LC-ωPBE-D3(BJ)": 56.5, "CCSD(T)": 31.4, "ωB97M-V in C-PCM": 26.9}, {"member": "Si(SiH₃)₂(OH)–SiH₃", "ωB97M-V": 60.2, "PBE0-D3(BJ)": 70.7, "r²SCAN-D4": 63.1, "LC-ωPBE-D3(BJ)": 86.5, "CCSD(T)": 63.6, "ωB97M-V in C-PCM": 57.4}], "agreement": {"margin": 4.0, "all methods": {"on_each_member's_sign": {"agree": 3, "disagree": 0}, "on_each_pair's_order": {"agree": 2, "disagree": 0, "too_close_to_tell": 1}}, "PBE0-D3(BJ) against ωB97M-V": {"on_each_member's_sign": {"agree": 3, "disagree": 0}, "on_each_pair's_order": {"agree": 2, "disagree": 0, "too_close_to_tell": 1}, "mean_difference": 9.6, "mean_absolute_difference_as_percent_of_the_mean_size": 23.2, "mean_absolute_difference_in_changes_between_members_as_percent_of_their_mean_size": 7.1}, "r²SCAN-D4 against ωB97M-V": {"on_each_member's_sign": {"agree": 3, "disagree": 0}, "on_each_pair's_order": {"agree": 3, "disagree": 0}, "mean_difference": 3.2, "mean_absolute_difference_as_percent_of_the_mean_size": 7.7, "mean_absolute_difference_in_changes_between_members_as_percent_of_their_mean_size": 1.9}, "LC-ωPBE-D3(BJ) against ωB97M-V": {"on_each_member's_sign": {"agree": 3, "disagree": 0}, "on_each_pair's_order": {"agree": 3, "disagree": 0}, "mean_difference": 27.1, "mean_absolute_difference_as_percent_of_the_mean_size": 65.5, "mean_absolute_difference_in_changes_between_members_as_percent_of_their_mean_size": 4.9}, "CCSD(T) against ωB97M-V": {"on_each_member's_sign": {"agree": 3, "disagree": 0}, "on_each_pair's_order": {"agree": 2, "disagree": 0, "too_close_to_tell": 1}, "mean_difference": 1.87, "mean_absolute_difference_as_percent_of_the_mean_size": 4.5, "mean_absolute_difference_in_changes_between_members_as_percent_of_their_mean_size": 10.7}, "ωB97M-V in C-PCM against ωB97M-V": {"on_each_member's_sign": {"agree": 3, "disagree": 0}, "on_each_pair's_order": {"agree": 3, "disagree": 0}, "mean_difference": -2.8, "mean_absolute_difference_as_percent_of_the_mean_size": 6.8, "mean_absolute_difference_in_changes_between_members_as_percent_of_their_mean_size": 2.6}}}]}